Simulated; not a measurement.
{"formula": "Sr(AsF6)F", "space_group": "P-1", "property": "effective masses", "method": {"name": "r²SCAN without spin–orbit coupling or phonons, as the bare bands' conductivity masses, averaged over each edge's carriers at 300 K", "program": "The DFT code and BoltzTraP2 26.3.1", "known_error": "We have no test on bands as narrow as its holes', whose masses depend strongly on the functional, and whose real carriers often hop as small polarons, while in our tests the electrons' masses of 12 semiconductors were 8% off HSE06's."}, "notes": ["A carrier's mass is the harmonic mean over directions.", "The distance to the next band is the least at one k-point, among the states within 0.1 eV of the edge.", "Values are capped at 50 mₑ. A heavier mass is only rough, and the interpolation's noise can make it far too light.", "Coordinates of k are in the reciprocal axes of the conventional cell.", "The remaining notes are on the crystal's structure and ground state.", "The gap of a halide in r²SCAN is typically 25 to 35% too narrow, by our tests."], "caution": "The crystal's structure or ground state is in some doubt; see the notes after the results.", "structure": {"cell": {"a": 4.654, "b": 7.202, "c": 7.759, "alpha": 104.43, "beta": 84.95, "gamma": 98.4}, "sites": [["Sr", "2i", 0.2399, 0.3203, 0.337], ["As", "2i", 0.3333, 0.1844, 0.8161], ["F", "2i", 0.1051, -0.0289, 0.8239], ["F", "2i", 0.1914, 0.1811, 0.6139], ["F", "2i", 0.0735, 0.3196, 0.9322], ["F", "2i", 0.2549, 0.6012, 0.5863], ["F", "2i", 0.433, 0.6076, 0.2], ["F", "2i", 0.5272, 0.8094, 0.9808], ["F", "2i", 0.4057, -0.0434, 0.2968]], "relaxed_in": "r²SCAN", "starting_structure": "a guess, made by putting other elements into another crystal's structure, and relaxing or resizing it with learned potentials"}, "values": {"electron_mass_mₑ": 1.0, "electron_masses_by_direction_mₑ": {"at 8° from [01−1]": 0.91, "at 5° from [1−1−1]": 1.0, "at 23° from the normal to the bc plane": 1.2}, "electron_density_of_states_mass_mₑ": 1.0, "effective_density_of_conduction_states_at_300_K_per_cm3": 2.5e+19, "conduction_bottom_at": "Γ", "distance_to_the_next_conduction_band_eV": 0.72, "hole_mass_mₑ": 3.2, "hole_masses_by_direction_mₑ": {"along a": 1.1, "at 13° from [011]": "over 50", "at 20° from [01−1]": "over 50"}, "hole_density_of_states_mass_mₑ": 11, "effective_density_of_valence_states_at_300_K_per_cm3": 8.7e+20, "valence_top_at": "zone-boundary point k = (0, 0, 0.5)", "distance_to_the_next_valence_band_eV": 0.03}, "ground_state": {"method": "r²SCAN", "program": "dft", "energy_above_hull_meV_per_atom": 0, "magnetic_order": "none"}, "notes_on_the_results": {"notes": ["The valence band comes within 0.02 eV of its top at Γ too.", "Holes, whose edge lies at the zone-boundary point k = (0, 0, 0.5): 1.08 mₑ along a, 2700 at 13° from [011] and over 4200 at 20° from [01−1], with a harmonic mean of 3.23. Their band comes within 0.02 eV of that edge at Γ, where the gap counts as direct. Their density-of-states mass, with all bands and valleys, is 10.7 mₑ. At the edge's own wavevector, the next band lies 0.11 eV lower. Among the states within 0.1 eV of the edge, that vertical distance falls to about 0.03 eV.", "The remaining notes are on the crystal's structure and ground state.", "The crystal's relaxation moved far from the starting structure."]}, "run_times": {"this_property": ["r²SCAN single point with band energies, 5 runs (18 atoms, 45 k-points): from 14 s (bands at 299 k-points) to 19 s (bands at 320 k-points) on 16 vCPUs (AMD EPYC), summing to 78 s.", "r²SCAN single point with band energies (18 atoms, 45 k-points, bands at 1 k-point): 11 s on 4 vCPUs (AMD EPYC).", "BoltzTraP2, band interpolation and Boltzmann transport (18 atoms, 5 bands, 645 irreducible k-points): 9 s on 4 vCPUs (AMD EPYC).", "Together these used 22 vCPU-minutes."]}}